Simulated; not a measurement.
{"material": "P6₃/mmc RhTe(10-10) on P2₁2₁2₁ Rb₂S₅(001)", "family": "metals on semiconductors and insulators", "design": {"substrate": "Rb2S5", "film": "RhTe", "fit": 1}, "method": "One abrupt interface between two stoichiometric slabs in vacuum, at 0 K, with the film strained to the substrate. Indices are on the axes of each space group's standard setting. Each crystal was relaxed beforehand in r²SCAN+rVV10 in VASP. The learned potential PET-MAD ranked its faces and endings, and with D3 chose the arrangement, and but for magnetic metals and some other magnets set the film's thinning and inner displacements and each slab's far face, which DFT holds as they are. r²SCAN+rVV10 in our DFT code (PAW, 480 eV, dipole correction) relaxed up to 6 Å on each side of the interface, and the same atoms of each slab alone, for up to three pairs of endings. The values are those of the pair with the highest work of separation less the cost of its two cuts, which is the potential's less what the bare slabs gain in DFT. Band edges are those of the unstrained bulk crystals in HSE06, plus any spin–orbit shift from r²SCAN in VASP, lined up by the atoms' potentials in each slab's middle, and followed to the interface along any field there.", "check_against_measurements": {"summary": "The barriers were compared with published measurements on 249 pairs, whatever face was measured and with a pair's two barriers related by its measured gap, and were 0.45 eV off for electrons and 0.53 for holes (root mean square), with the largest misses on wide gaps. Their differences between two substrates under one metal beat predicting none, though for electrons only narrowly without the gaps of over 5 eV, but those between two metals on one substrate didn't: they were 0.44 eV off against 0.38, though 70% of those measured at 0.2 eV or more had the right sign. The works were compared with those of 62 pairs, mostly from liquid drops on ceramics or glass and then raised by 28% (the median by which the solid metals' calculated surface energies exceed their liquids' measured surface tensions), and were 0.76 J/m² too high on average, most of all on nitrides, SiC and diamond, and their differences were worse than predicting none (1.04 against 0.54 J/m²). The dipole is unchecked. Where two metals' barriers were calculated to differ by 0.65 eV or more, the measured difference was typically a third of that, so a ranking of metals is the calculation's, and may not hold in real contacts. The 25 electron barriers that were calculated at 0.6 eV or less, with 1.5 eV or more for holes, were 0.5 eV too low on average. About a fifth of the library was added after this comparison: most of its magnets, ordered alloys and semimetals, every crystal of over 24 atoms, and those with Pr, Nd or a noble gas. Eleven electron barriers with those metals, seven of them Cr's, were then 0.77 eV off, or 0.43 without Cr on BN, which was 2.2 eV too low. Three more were stopped unfinished.", "properties": {"electron barrier": {"bar": "missed, with an error in a change of substrate of 0.63 eV, against a bar of 0.40 and 1.31 for predicting no change", "least_change_taken_as_resolved": "0.65 eV"}, "hole barrier": {"bar": "missed, with an error in a change of substrate of 0.80 eV, against a bar of 0.40 and 1.71 for predicting no change", "least_change_taken_as_resolved": "0.8 eV"}}, "failed": {"a barrier's change between two metals on one substrate": "an error of 0.44 eV, against a bar of 0.40 and 0.38 for predicting no change", "work of separation": "an error in a change of 1.04 J/m², against a bar of 0.45 and 0.54 for predicting no change"}}, "known_limit": "Against measurements of liquid metals on crystals with a gap, this method's works of separation did worse than predicting no change. They are those of ideal, clean faces, and can be many times the measured ones, above all on diamond, SiC and nitrides.", "warnings": ["Only those faces of Rb₂S₅ that have small cells were tried, so it may have one of lower energy.", "Nothing tests how far the two crystals would react in time, or whether this interface could be grown. Other faces, endings or oxygen contents can give very different values."], "substrate": {"formula": "Rb2S5", "space_group": "P2_12_12_1", "lattice_lengths_A": [6.56, 6.819, 17.492], "face": "(001)", "cells_in_the_ending": 1, "outer_planes_before_relaxing": "S, RbS₂ at 0.7 Å, S at 1.2 Å, RbS at 3.1 Å", "on_the_relaxed_bare_face": "each element's outermost atom lies at a depth of 0.0 Å for S and 0.5 Å for Rb", "hse06_gap_eV": 2.76, "r2scan_rvv10_gap_without_spin_orbit_coupling_eV": 1.99, "spin_orbit_coupling_included": true, "bare_ionisation_energy_eV": 5.16, "bare_electron_affinity_eV": 2.4}, "film": {"formula": "RhTe", "space_group": "P6_3/mmc", "lattice_lengths_A": [4.006, 4.006, 5.693], "face": "(10-10)", "cells_in_the_ending": 1, "outer_planes_before_relaxing": "Te, Rh₂ at 1.2 Å, Te at 2.3 Å", "on_the_relaxed_bare_face": "each element's outermost atom lies at a depth of 0.0 Å for Te and 1.2 Å for Rh", "note": "The lattice lengths are the unstrained crystal's, and the bare levels the strained film's.", "bare_work_function_eV": 4.79}, "fit": "6 cells of RhTe(10-10) on 3 of Rb₂S₅(001), with [1-21-3] along [010], in 134.2 Å² and 222 atoms; the film is strained by +0.1% and −2.1% in the plane and +1.2% along its normal", "values": {"electron_barrier_eV": 1.85, "hole_barrier_eV": 0.91, "work_of_separation_J_per_m2": 0.29, "shortest_distance_across_A": 3.41, "interface_dipole_eV": 0.54}, "standard_errors": {}, "definitions": {"electron_barrier_eV": "The substrate's conduction edge less the Fermi level.", "hole_barrier_eV": "The Fermi level less the substrate's valence edge.", "work_of_separation_J_per_m2": "The energy to part the interface into two relaxed slabs, with the film still strained.", "shortest_distance_across_A": "The shortest distance between an atom of the substrate and one of the film.", "interface_dipole_eV": "How far joining raises the film's levels against the substrate's, from where a common vacuum level puts them."}, "search": ["the learned potential PET-MAD, with D3's dispersion, relaxed 32 placings, and has a work of separation of 0.28 J/m² for this one", "Rb₂S₅ ends, before relaxing and in one cell of its face, in S, RbS₂ at 0.7 Å, S at 1.2 Å, RbS at 3.1 Å", "RhTe ends, before relaxing and in one cell of its face, in Te, Rh₂ at 1.2 Å, Te at 2.3 Å"], "other_endings": [], "bonding": "shortest distance across 3.41 Å (Te–S, the film's atom first); contacts within 1.17 times their covalent radii and 0.7 Å of both atoms' shortest: Te–Rb 3.0 per nm² at 3.66–3.75 Å", "structure": {"cell_A": [[0.0, 6.819, 0.0], [-19.681, 0.0, 0.0], [0.0, 0.0, 53.76]], "symbols": "S Rb S S S S Rb Rb S S S S Rb S S Rb S S S S Rb Rb S S S S Rb S S Rb S S S S Rb Rb S S S S Rb S S Rb S S S S Rb Rb S S S S Rb S S Rb S S S S Rb Rb S S S S Rb S S Rb S S S S Rb Rb S S S S Rb S S Rb S S S S Rb Rb S S S S Rb S S Rb S S S S Rb Rb S S S S Rb S S Rb S S S S Rb Rb S S S S Rb S Te Rh Rh Te Te Rh Rh Te Te Rh Rh Te Te Rh Rh Te Te Rh Rh Te Te Rh Rh Te Te Rh Rh Te Te Rh Rh Te Te Rh Rh Te Te Rh Rh Te Te Rh Rh Te Te Rh Rh Te Te Rh Rh Te Te Rh Rh Te Te Rh Rh Te Te Rh Rh Te Te Rh Rh Te Te Rh Rh Te Te Rh Rh Te Te Rh Rh Te Te Rh Rh Te Te Rh Rh Te Te Rh Rh Te Te Rh Rh Te", "substrate_atoms": 126, "positions_from_the_learned_potential_A": [[-6.98, 2.66, 7.07], [-10.28, 5.05, 7.62], [-10.17, 1.65, 7.64], [-8.2, 1.19, 7.86], [-6.98, 4.34, 8.34], [-12.46, 4.0, 10.04], [-12.34, 0.57, 10.21], [-9.06, 2.84, 10.73], [-9.22, 6.25, 10.93], [-10.29, 5.95, 12.65], [-11.43, 2.27, 13.1], [-6.84, 1.7, 13.2], [-7.06, 5.13, 13.33], [-10.2, 0.79, 13.9], [-9.48, 4.2, 15.8], [-12.62, 1.72, 16.38], [-12.84, 5.11, 16.5], [-8.25, 5.68, 16.6], [-9.39, 2.54, 17.05], [-10.44, 2.86, 18.77], [-10.62, 6.27, 18.97], [-7.34, 3.96, 19.48], [-7.16, 0.55, 19.67], [-12.67, 0.87, 21.4], [-11.53, 4.55, 21.85], [-9.56, 5.11, 21.94], [-9.34, 1.69, 22.07], [-12.76, 6.03, 22.64], [-6.92, 2.62, 24.55], [-10.34, 5.1, 25.12], [-10.12, 1.7, 25.25], [-8.15, 1.14, 25.34], [-7.01, 4.28, 25.8], [-12.5, 3.96, 27.52], [-12.29, 0.53, 27.84], [-9.04, 2.94, 28.32], [-9.15, 6.32, 28.76], [-10.2, 6.23, 30.53], [-11.58, 2.49, 30.57], [-6.81, 2.13, 30.84], [-6.92, 5.57, 31.34], [-10.17, 1.26, 31.49], [-0.42, 2.66, 7.07], [-3.72, 5.05, 7.62], [-3.61, 1.65, 7.64], [-1.64, 1.19, 7.86], [-0.42, 4.34, 8.34], [-5.9, 4.0, 10.04], [-5.78, 0.57, 10.21], [-2.5, 2.84, 10.73], [-2.66, 6.25, 10.93], [-3.73, 5.95, 12.65], [-4.87, 2.27, 13.1], [-0.28, 1.7, 13.2], [-0.5, 5.13, 13.33], [-3.64, 0.79, 13.9], [-2.92, 4.2, 15.8], [-6.06, 1.72, 16.38], [-6.28, 5.11, 16.5], [-1.69, 5.68, 16.6], [-2.83, 2.54, 17.05], [-3.88, 2.86, 18.77], [-4.06, 6.27, 18.97], [-0.78, 3.96, 19.48], [-0.6, 0.55, 19.67], [-6.11, 0.87, 21.4], [-4.97, 4.55, 21.85], [-3.0, 5.11, 21.94], [-2.78, 1.69, 22.07], [-6.2, 6.03, 22.64], [-0.36, 2.62, 24.55], [-3.78, 5.1, 25.12], [-3.56, 1.7, 25.25], [-1.59, 1.14, 25.34], [-0.45, 4.28, 25.8], [-5.93, 3.99, 27.5], [-5.83, 0.58, 27.81], [-2.45, 2.85, 28.2], [-2.64, 6.26, 28.47], [-3.68, 6.31, 30.24], [-4.9, 2.69, 30.41], [-0.1, 1.67, 30.86], [-0.52, 5.12, 30.89], [-3.52, 1.34, 31.2], [-13.54, 2.66, 7.07], [-16.84, 5.05, 7.62], [-16.73, 1.65, 7.64], [-14.76, 1.19, 7.86], [-13.54, 4.34, 8.34], [-19.02, 4.0, 10.04], [-18.9, 0.57, 10.21], [-15.62, 2.84, 10.73], [-15.78, 6.25, 10.93], [-16.85, 5.95, 12.65], [-17.99, 2.27, 13.1], [-13.4, 1.7, 13.2], [-13.62, 5.13, 13.33], [-16.76, 0.79, 13.9], [-16.04, 4.2, 15.8], [-19.18, 1.72, 16.38], [-19.4, 5.11, 16.5], [-14.81, 5.68, 16.6], [-15.95, 2.54, 17.05], [-17.0, 2.86, 18.77], [-17.18, 6.27, 18.97], [-13.9, 3.96, 19.48], [-13.72, 0.55, 19.67], [-19.23, 0.87, 21.4], [-18.09, 4.55, 21.85], [-16.12, 5.11, 21.94], [-15.9, 1.69, 22.07], [-19.32, 6.03, 22.64], [-13.48, 2.62, 24.55], [-16.9, 5.1, 25.12], [-16.68, 1.7, 25.25], [-14.71, 1.14, 25.34], [-13.57, 4.28, 25.8], [-19.06, 4.0, 27.52], [-18.9, 0.57, 27.77], [-15.61, 2.75, 28.26], [-15.78, 6.14, 28.35], [-16.99, 5.45, 29.85], [-17.75, 1.77, 30.86], [-13.47, 1.76, 30.86], [-13.77, 5.15, 30.94], [-16.93, 6.78, 31.46], [-12.11, 2.73, 46.69], [-14.55, 2.77, 45.43], [-12.94, 4.97, 45.43], [-13.75, 0.46, 44.44], [-13.74, 3.87, 43.19], [-16.2, 3.87, 42.07], [-14.56, 6.15, 42.07], [-12.1, 6.14, 40.87], [-12.11, 2.74, 39.73], [-14.56, 2.74, 38.54], [-12.93, 5.01, 38.53], [-13.75, 0.47, 37.41], [-13.74, 3.88, 36.17], [-12.93, 1.57, 35.18], [-11.28, 3.9, 35.17], [-12.09, 6.15, 33.95], [-15.39, 5.01, 46.69], [-17.83, 5.04, 45.43], [-16.22, 0.42, 45.43], [-17.03, 2.73, 44.44], [-17.02, 6.15, 43.19], [-19.48, 6.14, 42.07], [-17.84, 1.6, 42.07], [-15.38, 1.6, 40.87], [-15.39, 5.01, 39.73], [-17.85, 5.02, 38.53], [-16.21, 0.47, 38.54], [-17.02, 2.75, 37.41], [-17.02, 6.17, 36.16], [-16.21, 3.86, 35.16], [-14.55, 6.19, 35.16], [-15.35, 1.65, 33.93], [-2.27, 2.73, 46.69], [-4.71, 2.77, 45.43], [-3.1, 4.97, 45.43], [-3.91, 0.46, 44.44], [-3.9, 3.87, 43.19], [-6.36, 3.87, 42.07], [-4.72, 6.15, 42.07], [-2.26, 6.14, 40.87], [-2.26, 2.74, 39.73], [-4.73, 2.74, 38.54], [-3.09, 5.0, 38.53], [-3.91, 0.46, 37.42], [-3.92, 3.86, 36.16], [-3.11, 1.55, 35.19], [-1.43, 3.9, 35.17], [-2.27, 6.15, 33.94], [-18.67, 0.46, 46.69], [-1.43, 0.5, 45.43], [-19.5, 2.69, 45.43], [-0.62, 5.01, 44.44], [-0.62, 1.6, 43.19], [-3.08, 1.59, 42.07], [-1.44, 3.87, 42.07], [-18.66, 3.87, 40.87], [-18.67, 0.46, 39.73], [-1.45, 0.47, 38.53], [-19.48, 2.73, 38.53], [-0.62, 5.01, 37.41], [-0.62, 1.6, 36.17], [-19.49, 6.11, 35.18], [-17.81, 1.65, 35.18], [-18.65, 3.88, 33.94], [-5.55, 5.01, 46.69], [-7.99, 5.04, 45.43], [-6.38, 0.42, 45.43], [-7.19, 2.73, 44.44], [-7.18, 6.15, 43.19], [-9.64, 6.14, 42.07], [-8.0, 1.6, 42.07], [-5.54, 1.6, 40.87], [-5.55, 5.01, 39.73], [-8.01, 5.01, 38.54], [-6.37, 0.46, 38.54], [-7.19, 2.74, 37.41], [-7.19, 6.14, 36.17], [-6.39, 3.84, 35.15], [-4.72, 6.17, 35.16], [-5.57, 1.58, 33.94], [-8.83, 0.46, 46.69], [-11.27, 0.5, 45.43], [-9.66, 2.69, 45.43], [-10.47, 5.01, 44.44], [-10.46, 1.6, 43.19], [-12.92, 1.59, 42.07], [-11.28, 3.87, 42.07], [-8.82, 3.87, 40.87], [-8.83, 0.46, 39.73], [-11.28, 0.46, 38.54], [-9.65, 2.73, 38.53], [-10.46, 5.01, 37.41], [-10.46, 1.59, 36.18], [-9.64, 6.1, 35.16], [-7.99, 1.62, 35.17], [-8.85, 3.84, 33.91]], "relaxed_positions_A": [[-6.98, 2.66, 7.07], [-10.28, 5.05, 7.62], [-10.17, 1.65, 7.64], [-8.2, 1.19, 7.86], [-6.98, 4.34, 8.34], [-12.46, 4.0, 10.04], [-12.34, 0.57, 10.21], [-9.06, 2.84, 10.73], [-9.22, 6.25, 10.93], [-10.29, 5.95, 12.65], [-11.43, 2.27, 13.1], [-6.84, 1.7, 13.2], [-7.06, 5.13, 13.33], [-10.2, 0.79, 13.9], [-9.48, 4.2, 15.8], [-12.62, 1.72, 16.38], [-12.84, 5.11, 16.5], [-8.25, 5.68, 16.6], [-9.39, 2.54, 17.05], [-10.44, 2.86, 18.77], [-10.62, 6.27, 18.97], [-7.34, 3.96, 19.48], [-7.16, 0.55, 19.67], [-12.67, 0.87, 21.4], [-11.53, 4.55, 21.85], [-9.56, 5.11, 21.94], [-9.34, 1.69, 22.07], [-12.76, 6.03, 22.64], [-6.92, 2.62, 24.55], [-10.34, 5.1, 25.12], [-10.12, 1.7, 25.25], [-8.15, 1.14, 25.34], [-7.01, 4.28, 25.8], [-12.52, 3.94, 27.54], [-12.29, 0.52, 27.81], [-9.06, 2.94, 28.3], [-9.16, 6.32, 28.72], [-10.17, 6.25, 30.51], [-11.61, 2.47, 30.56], [-6.81, 2.09, 30.81], [-6.88, 5.52, 31.28], [-10.17, 1.27, 31.47], [-0.42, 2.66, 7.07], [-3.72, 5.05, 7.62], [-3.61, 1.65, 7.64], [-1.64, 1.19, 7.86], [-0.42, 4.34, 8.34], [-5.9, 4.0, 10.04], [-5.78, 0.57, 10.21], [-2.5, 2.84, 10.73], [-2.66, 6.25, 10.93], [-3.73, 5.95, 12.65], [-4.87, 2.27, 13.1], [-0.28, 1.7, 13.2], [-0.5, 5.13, 13.33], [-3.64, 0.79, 13.9], [-2.92, 4.2, 15.8], [-6.06, 1.72, 16.38], [-6.28, 5.11, 16.5], [-1.69, 5.68, 16.6], [-2.83, 2.54, 17.05], [-3.88, 2.86, 18.77], [-4.06, 6.27, 18.97], [-0.78, 3.96, 19.48], [-0.6, 0.55, 19.67], [-6.11, 0.87, 21.4], [-4.97, 4.55, 21.85], [-3.0, 5.11, 21.94], [-2.78, 1.69, 22.07], [-6.2, 6.03, 22.64], [-0.36, 2.62, 24.55], [-3.78, 5.1, 25.12], [-3.56, 1.7, 25.25], [-1.59, 1.14, 25.34], [-0.45, 4.28, 25.8], [-5.94, 3.97, 27.52], [-5.82, 0.57, 27.78], [-2.46, 2.86, 28.16], [-2.65, 6.29, 28.42], [-3.64, 6.3, 30.22], [-4.9, 2.64, 30.38], [-0.1, 1.65, 30.82], [-0.53, 5.09, 30.8], [-3.5, 1.32, 31.2], [-13.54, 2.66, 7.07], [-16.84, 5.05, 7.62], [-16.73, 1.65, 7.64], [-14.76, 1.19, 7.86], [-13.54, 4.34, 8.34], [-19.02, 4.0, 10.04], [-18.9, 0.57, 10.21], [-15.62, 2.84, 10.73], [-15.78, 6.25, 10.93], [-16.85, 5.95, 12.65], [-17.99, 2.27, 13.1], [-13.4, 1.7, 13.2], [-13.62, 5.13, 13.33], [-16.76, 0.79, 13.9], [-16.04, 4.2, 15.8], [-19.18, 1.72, 16.38], [-19.4, 5.11, 16.5], [-14.81, 5.68, 16.6], [-15.95, 2.54, 17.05], [-17.0, 2.86, 18.77], [-17.18, 6.27, 18.97], [-13.9, 3.96, 19.48], [-13.72, 0.55, 19.67], [-19.23, 0.87, 21.4], [-18.09, 4.55, 21.85], [-16.12, 5.11, 21.94], [-15.9, 1.69, 22.07], [-19.32, 6.03, 22.64], [-13.48, 2.62, 24.55], [-16.9, 5.1, 25.12], [-16.68, 1.7, 25.25], [-14.71, 1.14, 25.34], [-13.57, 4.28, 25.8], [-19.09, 3.99, 27.54], [-18.89, 0.58, 27.74], [-15.62, 2.76, 28.24], [-15.8, 6.16, 28.32], [-17.01, 5.47, 29.81], [-17.74, 1.77, 30.88], [-13.48, 1.67, 30.8], [-13.79, 5.1, 30.9], [-16.93, 6.77, 31.46], [-12.11, 2.74, 46.66], [-14.55, 2.78, 45.4], [-12.94, 4.97, 45.4], [-13.75, 0.47, 44.41], [-13.74, 3.88, 43.16], [-16.2, 3.87, 42.04], [-14.56, 6.15, 42.04], [-12.1, 6.15, 40.84], [-12.11, 2.74, 39.69], [-14.56, 2.74, 38.53], [-12.93, 5.01, 38.53], [-13.75, 0.47, 37.39], [-13.74, 3.89, 36.16], [-12.92, 1.59, 35.2], [-11.3, 3.91, 35.18], [-12.09, 6.16, 33.96], [-15.39, 5.01, 46.66], [-17.83, 5.05, 45.4], [-16.22, 0.42, 45.4], [-17.03, 2.74, 44.41], [-17.02, 6.15, 43.16], [-19.48, 6.15, 42.04], [-17.84, 1.61, 42.04], [-15.38, 1.6, 40.84], [-15.39, 5.01, 39.69], [-17.85, 5.02, 38.52], [-16.21, 0.47, 38.53], [-17.02, 2.75, 37.39], [-17.02, 6.17, 36.15], [-16.19, 3.87, 35.17], [-14.56, 6.19, 35.16], [-15.34, 1.66, 33.94], [-2.27, 2.74, 46.66], [-4.71, 2.78, 45.4], [-3.1, 4.97, 45.4], [-3.91, 0.47, 44.41], [-3.9, 3.88, 43.16], [-6.36, 3.87, 42.04], [-4.72, 6.15, 42.04], [-2.26, 6.15, 40.84], [-2.27, 2.74, 39.69], [-4.72, 2.74, 38.54], [-3.09, 5.01, 38.52], [-3.91, 0.46, 37.39], [-3.91, 3.87, 36.16], [-3.09, 1.57, 35.2], [-1.45, 3.91, 35.17], [-2.28, 6.15, 33.95], [-18.67, 0.46, 46.66], [-1.43, 0.5, 45.4], [-19.5, 2.7, 45.4], [-0.63, 5.01, 44.41], [-0.62, 1.6, 43.16], [-3.08, 1.6, 42.04], [-1.44, 3.88, 42.04], [-18.66, 3.88, 40.84], [-18.67, 0.47, 39.69], [-1.45, 0.47, 38.52], [-19.48, 2.74, 38.52], [-0.62, 5.02, 37.39], [-0.62, 1.61, 36.16], [-19.48, 6.12, 35.18], [-17.82, 1.64, 35.18], [-18.65, 3.88, 33.95], [-5.55, 5.01, 46.66], [-7.99, 5.05, 45.4], [-6.38, 0.42, 45.4], [-7.19, 2.74, 44.41], [-7.18, 6.15, 43.16], [-9.64, 6.15, 42.04], [-8.0, 1.61, 42.04], [-5.54, 1.6, 40.84], [-5.55, 5.01, 39.69], [-8.0, 5.02, 38.53], [-6.37, 0.47, 38.53], [-7.18, 2.75, 37.39], [-7.18, 6.15, 36.17], [-6.37, 3.86, 35.16], [-4.74, 6.17, 35.16], [-5.58, 1.6, 33.96], [-8.83, 0.46, 46.66], [-11.27, 0.5, 45.4], [-9.66, 2.7, 45.4], [-10.47, 5.01, 44.41], [-10.46, 1.6, 43.16], [-12.92, 1.6, 42.04], [-11.28, 3.88, 42.04], [-8.82, 3.88, 40.84], [-8.83, 0.47, 39.69], [-11.29, 0.47, 38.52], [-9.64, 2.74, 38.52], [-10.46, 5.01, 37.39], [-10.46, 1.6, 36.17], [-9.63, 6.11, 35.17], [-8.0, 1.63, 35.19], [-8.85, 3.85, 33.93]], "largest_force_eV_per_A": 0.015}, "run_times": ["structure search with the learned potential PET-MAD and D3 (222 atoms): 389 s on 16 vCPUs (Intel Xeon).", "r²SCAN+rVV10 potentials and edges of a bulk crystal in our DFT code (28 atoms): 16 s on 16 vCPUs (AMD EPYC).", "HSE06 band edges of a bulk crystal in our DFT code (28 atoms): 35 s on 60 vCPUs (Intel Xeon).", "r²SCAN+rVV10 relaxation of a slab in our DFT code (222 atoms): 1,014 s on 60 vCPUs (Intel Xeon).", "r²SCAN+rVV10 single point of a slab in our DFT code (222 atoms): 349 s on 60 vCPUs (AMD EPYC).", "r²SCAN+rVV10 relaxation of a slab in our DFT code, 2 runs (96 to 126 atoms): 445 to 881 s each on 16 vCPUs (Intel Xeon).", "r²SCAN+rVV10 single point of a slab in our DFT code, 2 runs (96 to 126 atoms): 172 to 249 s each on 16 vCPUs (Intel Xeon)."]}